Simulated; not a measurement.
{"formula": "Cs2RuTe3O12", "space_group": "R-3m", "property": "Bader charges", "method": {"name": "r²SCAN, with Bader's analysis of the density", "program": "our DFT code", "known_error": "In our tests on over 100 crystals, our DFT code's and VASP's mean charges of an element differed by 0.01 e in the median, and by about 0.3 e at most, in perchlorates, where our DFT code's match a calculation with all the electrons."}, "notes": ["Sites are numbered by element in the order of the structure's list, and are given only where an element's atoms differ by 0.05 e or more.", "A Bader charge is not an oxidation state: in a salt it's usually smaller, and in an alloy it also counts how the atoms share the space.", "Our own script averages the atoms' charges, and gives any maximum of the density on a bond between two like atoms of a non-metal or metalloid to those atoms.", "The values leave out spin–orbit coupling.", "The remaining notes are on the crystal's structure and ground state.", "The magnetic orders were compared without spin–orbit coupling, which is strong on Ru, and can change which is lowest.", "r²SCAN can choose the wrong magnetic order, or give one to a crystal that really has none."], "caution": "The crystal's structure or ground state is in some doubt; see the notes after the results.", "structure": {"cell": {"a": 7.27, "c": 17.356}, "sites": [["Cs", "6c", 0, 0, 0.3743], ["Ru", "3a", 0, 0, 0], ["Te", "9d", 0.5, 0, 0.5], ["O", "18h", 0.1296, 0.8704, 0.1897], ["O", "18h", 0.1333, 0.8667, 0.9399]], "relaxed_in": "r²SCAN", "starting_structure": "a guess, made by putting other elements into another crystal's structure, and relaxing or resizing it with learned potentials"}, "values": {"mean_charges_e": {"Cs": 0.91, "Ru": 2.01, "Te": 3.44, "O": -1.18}, "charges_of_unlike_sites_e": {"O1": -1.25, "O2": -1.11}, "mean_basin_volumes_Å3": {"Cs": 33.2, "Ru": 10.6, "Te": 8.6, "O": 13.5}}, "ground_state": {"method": "r²SCAN", "program": "our DFT code", "energy_above_hull_meV_per_atom": 0, "magnetic_order": "antiferromagnetic"}, "notes_on_the_results": {"notes": ["The remaining notes are on the crystal's structure and ground state.", "Without a U, the gap in r²SCAN of a compound with moments on an open d shell can be several times too narrow."]}, "run_times": {"this_property": ["Our DFT code, r²SCAN single point with Bader charges (36 atoms, 98 k-points, spin-polarised): 48 s on 16 vCPUs (Intel Xeon)."]}}